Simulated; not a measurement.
{"material": "C2/c Nb₂O₅(100) on P2₁2₁2₁ GeF₂(100)", "family": "junctions of semiconductors and insulators", "design": {"substrate": "GeF2", "film": "Nb2O5", "fit": 1}, "method": "One abrupt interface between two stoichiometric slabs in vacuum, at 0 K, with the film strained to the substrate. Indices are on the axes of each space group's standard setting. Each crystal was relaxed beforehand in r²SCAN+rVV10 in VASP. The learned potential PET-MAD ranked its faces and endings, and with D3 chose the arrangement, and but for magnetic metals and some other magnets set the film's thinning and inner displacements and each slab's far face, which DFT holds as they are. r²SCAN+rVV10 in our DFT code (PAW, 480 eV, dipole correction) relaxed up to 6 Å on each side of the interface, and the same atoms of each slab alone, for up to three pairs of endings. The values are those of the pair with the highest work of separation less the cost of its two cuts, which is the potential's less what the bare slabs gain in DFT. Band edges are those of the unstrained bulk crystals in HSE06, plus any spin–orbit shift from r²SCAN in VASP, lined up by the atoms' potentials in each slab's middle, and followed to the interface along any field there.", "check_against_measurements": {"summary": "The valence offsets were compared with published measurements on 103 pairs, whatever face was measured, and the conduction offsets on 40, many of them derived from measured gaps. They were 0.91 and 0.93 eV off (root mean square). Half of the valence offsets were within 0.38 eV, but 19 missed by over 1 eV, and the worst by 3.9 eV. Sorted afterwards, those with a face that is said to be made neutral by a partly filled plane, or with a warning of a field, did no better than predicting no change, and those with a gap of over 6 eV were about 1.2 eV off. The work and the dipole are unchecked. About a fifth of the library was added after this comparison: most of its magnets, ordered alloys and semimetals, every crystal of over 24 atoms, and those with Pr, Nd or a noble gas.", "properties": {"valence offset": {"bar": "missed, with a mean error in a change of 0.92 eV, against a bar of 0.35 and 1.76 for predicting no change", "least_change_taken_as_resolved": "0.95 eV"}, "conduction offset": {"bar": "missed, with a mean error in a change of 0.70 eV, against a bar of 0.35 and 1.42 for predicting no change", "least_change_taken_as_resolved": "0.95 eV"}}}, "known_limit": "Our DFT code often warns that a k-mesh, which is shifted off Γ, lacks the crystal's symmetry. For 107 bulk crystals with that warning, the HSE06 gaps were within 0.1 eV of VASP's. Its effect on the slabs is untested.", "warnings": ["Nothing tests how far the two crystals would react in time, or whether this interface could be grown. Other faces, endings or oxygen contents can give very different values."], "caution": "Some of these results are doubtful; see the notes after them.", "substrate": {"formula": "GeF2", "space_group": "P2_12_12_1", "lattice_lengths_A": [4.41, 5.09, 7.952], "face": "(100)", "cells_in_the_ending": 1, "outer_planes_before_relaxing": "Ge, F₂ at 0.9 Å, F₂ at 1.4 Å, Ge₂ at 2.2 Å", "on_the_relaxed_bare_face": "each element's outermost atom lies at a depth of 0.0 Å for Ge and 0.6 Å for F", "hse06_gap_eV": 5.14, "r2scan_rvv10_gap_without_spin_orbit_coupling_eV": 4.42, "spin_orbit_coupling_included": true, "bare_ionisation_energy_eV": 7.06, "bare_electron_affinity_eV": 1.91}, "film": {"formula": "Nb2O5", "space_group": "C2/c", "lattice_lengths_A": [12.77, 4.868, 5.545], "face": "(100)", "cells_in_the_ending": 1, "outer_planes_before_relaxing": "O₂, Nb₂ at 0.8 Å, O₂ at 1.2 Å, O₂ at 2.5 Å", "on_the_relaxed_bare_face": "each element's outermost atom lies at a depth of 0.0 Å for O and 0.7 Å for Nb", "note": "The lattice lengths are the unstrained crystal's, and the bare levels the strained film's.", "hse06_gap_eV": 4.11, "r2scan_rvv10_gap_without_spin_orbit_coupling_eV": 3.09, "spin_orbit_coupling_included": true, "bare_ionisation_energy_eV": 8.84, "bare_electron_affinity_eV": 4.73}, "fit": "3 cells of Nb₂O₅(100) on 2 of GeF₂(100), with [010] along [010], in 81.0 Å² and 234 atoms; the film is strained by +4.6% and −4.4% in the plane and +0.0% along its normal", "values": {"valence_offset_eV": -2.43, "conduction_offset_eV": -3.46, "work_of_separation_J_per_m2": 0.44, "shortest_distance_across_A": 1.92, "interface_dipole_eV": -0.64, "alignment": "staggered (type II), with the lower conduction edge in Nb₂O₅ and the higher valence edge in GeF₂"}, "standard_errors": {}, "definitions": {"valence_offset_eV": "The film's valence edge less the substrate's.", "conduction_offset_eV": "The film's conduction edge less the substrate's.", "work_of_separation_J_per_m2": "The energy to part the interface into two relaxed slabs, with the film still strained.", "shortest_distance_across_A": "The shortest distance between an atom of the substrate and one of the film.", "interface_dipole_eV": "How far joining raises the film's levels against the substrate's, from where a common vacuum level puts them."}, "search": ["the learned potential PET-MAD, with D3's dispersion, relaxed 32 placings, and has a work of separation of 0.51 J/m² for this one", "GeF₂ ends, before relaxing and in one cell of its face, in Ge, F₂ at 0.9 Å, F₂ at 1.4 Å, Ge₂ at 2.2 Å", "Nb₂O₅ ends, before relaxing and in one cell of its face, in O₂, Nb₂ at 0.8 Å, O₂ at 1.2 Å, O₂ at 2.5 Å"], "other_endings": [], "bonding": "shortest distance across 1.92 Å (Nb–F, the film's atom first); contacts within 1.17 times their covalent radii and 0.7 Å of both atoms' shortest: Nb–F 3.7 per nm² at 1.92–2.25 Å, O–Ge 3.7 per nm² at 1.95–2.01 Å, Nb–Ge 1.2 per nm² at 2.96 Å", "structure": {"cell_A": [[5.09, 0.0, 0.0], [0.0, 15.904, 0.0], [0.0, 0.0, 53.76]], "symbols": "Ge F F F F Ge Ge F F F F Ge Ge F F F F Ge Ge F F F F Ge Ge F F F F Ge Ge F F F F Ge Ge F F F F Ge Ge F F F F Ge Ge F F F F Ge Ge F F F F Ge Ge F F F F Ge Ge F F F F Ge Ge F F F F Ge Ge F F F F Ge Ge F F F F Ge Ge F F F F Ge Ge F F F F Ge Ge F F F F Ge O O Nb Nb O O O O O O Nb Nb O O O O Nb Nb O O O O O O Nb Nb O O O O Nb Nb O O O O O O Nb Nb O O O O Nb Nb O O O O O O Nb Nb O O O O Nb Nb O O O O O O Nb Nb O O O O Nb Nb O O O O O O Nb Nb O O O O Nb Nb O O O O O O Nb Nb O O O O Nb Nb O O O O O O Nb Nb O O O O Nb Nb O O O O O O Nb Nb O O", "substrate_atoms": 108, "positions_from_the_learned_potential_A": [[2.65, 5.12, 6.96], [1.27, 6.23, 7.59], [4.54, 0.21, 7.99], [2.06, 3.74, 7.98], [3.81, 5.65, 8.42], [0.03, 2.85, 9.17], [0.02, 6.98, 9.16], [1.28, 1.58, 9.86], [3.04, 7.57, 10.31], [0.54, 4.05, 10.46], [3.83, 2.12, 10.63], [2.56, 4.95, 11.61], [2.55, 0.97, 11.43], [1.35, 6.19, 12.32], [4.64, 0.23, 12.58], [2.07, 3.72, 12.91], [3.9, 5.69, 13.04], [0.04, 2.98, 13.81], [5.05, 6.95, 13.86], [1.2, 1.71, 14.63], [3.02, 7.7, 14.76], [0.47, 4.23, 15.12], [3.74, 2.27, 15.25], [2.51, 4.98, 16.02], [2.58, 1.0, 16.06], [1.35, 6.24, 16.83], [4.62, 0.25, 16.97], [2.07, 3.72, 17.32], [3.9, 5.69, 17.45], [0.04, 2.98, 18.22], [5.05, 6.95, 18.27], [1.2, 1.71, 19.04], [3.02, 7.7, 19.17], [0.47, 4.23, 19.53], [3.74, 2.27, 19.66], [2.51, 4.98, 20.43], [2.58, 1.0, 20.48], [1.35, 6.24, 21.24], [4.68, 0.23, 21.39], [2.12, 3.67, 21.65], [3.92, 5.62, 21.82], [0.03, 3.06, 22.79], [4.99, 6.92, 22.71], [1.29, 1.89, 23.77], [2.85, 7.48, 23.46], [0.48, 4.44, 23.78], [3.82, 2.54, 24.33], [2.69, 5.07, 26.85], [2.67, 1.22, 25.0], [1.49, 5.85, 25.78], [0.07, 0.14, 25.79], [1.06, 4.55, 28.07], [2.6, 6.69, 27.97], [0.22, 7.62, 28.18], [2.65, 13.07, 6.96], [1.27, 14.18, 7.59], [4.54, 8.17, 7.99], [2.06, 11.69, 7.98], [3.81, 13.6, 8.42], [0.03, 10.8, 9.17], [0.02, 14.93, 9.16], [1.28, 9.54, 9.86], [3.04, 15.52, 10.31], [0.54, 12.0, 10.46], [3.83, 10.07, 10.63], [2.56, 12.9, 11.61], [2.55, 8.92, 11.43], [1.35, 14.14, 12.32], [4.64, 8.18, 12.58], [2.07, 11.68, 12.91], [3.9, 13.64, 13.04], [0.04, 10.93, 13.81], [5.05, 14.9, 13.86], [1.2, 9.66, 14.63], [3.02, 15.65, 14.76], [0.47, 12.18, 15.12], [3.74, 10.22, 15.25], [2.51, 12.93, 16.02], [2.58, 8.95, 16.06], [1.35, 14.19, 16.83], [4.62, 8.2, 16.97], [2.07, 11.68, 17.32], [3.9, 13.64, 17.45], [0.04, 10.93, 18.22], [5.05, 14.9, 18.27], [1.2, 9.66, 19.04], [3.02, 15.65, 19.17], [0.47, 12.18, 19.53], [3.74, 10.22, 19.66], [2.51, 12.93, 20.43], [2.58, 8.95, 20.48], [1.35, 14.19, 21.24], [4.56, 8.18, 21.39], [2.13, 11.7, 21.65], [3.87, 13.71, 21.95], [5.08, 10.86, 23.97], [0.01, 14.88, 22.68], [1.4, 9.84, 23.59], [3.13, 0.05, 23.68], [0.79, 11.31, 25.75], [4.22, 9.4, 24.79], [2.58, 12.18, 26.1], [2.6, 8.03, 25.19], [1.58, 13.82, 25.82], [3.9, 6.82, 25.69], [2.2, 12.31, 27.9], [4.14, 13.82, 26.56], [0.44, 14.85, 27.06], [4.32, 6.59, 46.79], [4.03, 9.23, 46.8], [0.27, 8.0, 46.05], [3.0, 10.65, 46.05], [1.46, 9.55, 46.21], [1.8, 6.9, 46.2], [3.52, 10.59, 44.24], [4.84, 7.94, 44.24], [1.97, 8.65, 42.87], [1.31, 5.99, 42.87], [2.95, 10.1, 42.48], [0.33, 7.45, 42.49], [3.8, 6.64, 41.71], [4.56, 9.29, 41.71], [2.02, 10.28, 40.59], [1.26, 7.63, 40.59], [2.86, 6.81, 39.8], [0.42, 9.46, 39.8], [3.91, 8.21, 39.42], [4.46, 10.86, 39.42], [1.08, 8.98, 38.07], [2.19, 6.34, 38.07], [4.46, 7.11, 36.72], [3.91, 9.77, 36.72], [0.42, 8.52, 36.34], [2.86, 11.17, 36.34], [1.26, 10.35, 35.54], [2.02, 7.7, 35.55], [4.56, 8.69, 34.42], [3.8, 11.34, 34.41], [0.34, 10.53, 33.69], [2.94, 7.88, 33.65], [1.32, 6.68, 33.24], [1.95, 9.33, 33.27], [3.51, 7.52, 31.85], [4.79, 10.03, 31.92], [1.94, 10.89, 30.23], [1.43, 8.32, 29.66], [2.96, 7.16, 30.1], [0.27, 10.03, 30.16], [4.13, 8.75, 29.23], [4.61, 6.26, 29.42], [4.32, 1.28, 46.79], [4.03, 3.93, 46.8], [0.27, 2.7, 46.05], [3.0, 5.35, 46.05], [1.46, 4.25, 46.21], [1.8, 1.6, 46.2], [3.52, 5.29, 44.24], [4.84, 2.64, 44.24], [1.97, 3.34, 42.87], [1.31, 0.69, 42.87], [2.95, 4.8, 42.48], [0.33, 2.15, 42.49], [3.8, 1.34, 41.71], [4.56, 3.99, 41.71], [2.02, 4.98, 40.59], [1.26, 2.32, 40.59], [2.86, 1.51, 39.8], [0.42, 4.16, 39.8], [3.91, 2.91, 39.42], [4.46, 5.56, 39.42], [1.08, 3.68, 38.07], [2.19, 1.03, 38.07], [4.46, 1.81, 36.72], [3.91, 4.46, 36.72], [0.42, 3.22, 36.34], [2.86, 5.87, 36.34], [1.26, 5.05, 35.54], [2.02, 2.4, 35.55], [4.57, 3.39, 34.41], [3.8, 6.04, 34.38], [0.33, 5.22, 33.6], [2.94, 2.58, 33.7], [1.32, 1.37, 33.25], [1.98, 4.02, 33.25], [3.62, 2.02, 31.97], [4.87, 4.75, 31.84], [1.98, 5.66, 30.38], [1.43, 2.97, 30.21], [3.06, 1.87, 30.22], [0.33, 4.45, 30.01], [3.9, 3.48, 29.46], [4.4, 0.83, 29.38], [4.32, 11.89, 46.79], [4.03, 14.54, 46.8], [0.27, 13.3, 46.05], [3.0, 0.05, 46.05], [1.46, 14.86, 46.21], [1.8, 12.2, 46.2], [3.52, 15.89, 44.24], [4.84, 13.24, 44.24], [1.97, 13.95, 42.87], [1.31, 11.3, 42.87], [2.95, 15.4, 42.48], [0.33, 12.75, 42.49], [3.8, 11.94, 41.71], [4.56, 14.59, 41.71], [2.02, 15.58, 40.59], [1.26, 12.93, 40.59], [2.86, 12.11, 39.8], [0.42, 14.76, 39.8], [3.91, 13.51, 39.42], [4.46, 0.26, 39.42], [1.08, 14.29, 38.07], [2.19, 11.64, 38.07], [4.46, 12.42, 36.72], [3.91, 15.07, 36.72], [0.42, 13.82, 36.34], [2.86, 0.57, 36.34], [1.26, 15.66, 35.54], [2.02, 13.0, 35.55], [4.56, 13.98, 34.41], [3.81, 0.73, 34.43], [0.34, 15.83, 33.68], [2.95, 13.17, 33.64], [1.3, 11.98, 33.26], [1.96, 14.63, 33.26], [3.51, 12.7, 31.86], [4.8, 15.33, 31.91], [1.86, 0.38, 30.09], [1.37, 13.61, 30.19], [2.95, 12.59, 30.07], [0.26, 15.2, 30.15], [3.94, 14.09, 29.43], [4.47, 11.44, 29.4]], "relaxed_positions_A": [[2.65, 5.12, 6.96], [1.27, 6.23, 7.59], [4.54, 0.21, 7.99], [2.06, 3.74, 7.98], [3.81, 5.65, 8.42], [0.03, 2.85, 9.17], [0.02, 6.98, 9.16], [1.28, 1.58, 9.86], [3.04, 7.57, 10.31], [0.54, 4.05, 10.46], [3.83, 2.12, 10.63], [2.56, 4.95, 11.61], [2.55, 0.97, 11.43], [1.35, 6.19, 12.32], [4.64, 0.23, 12.58], [2.07, 3.72, 12.91], [3.9, 5.69, 13.04], [0.04, 2.98, 13.81], [5.05, 6.95, 13.86], [1.2, 1.71, 14.63], [3.02, 7.7, 14.76], [0.47, 4.23, 15.12], [3.74, 2.27, 15.25], [2.51, 4.98, 16.02], [2.58, 1.0, 16.06], [1.35, 6.24, 16.83], [4.62, 0.25, 16.97], [2.07, 3.72, 17.32], [3.9, 5.69, 17.45], [0.04, 2.98, 18.22], [5.05, 6.95, 18.27], [1.2, 1.71, 19.04], [3.02, 7.7, 19.17], [0.47, 4.23, 19.53], [3.74, 2.27, 19.66], [2.51, 4.98, 20.43], [2.58, 1.0, 20.48], [1.35, 6.24, 21.24], [4.67, 0.19, 21.45], [2.1, 3.72, 21.7], [3.94, 5.64, 21.86], [0.06, 3.04, 22.71], [5.12, 6.88, 22.66], [1.25, 1.78, 23.67], [2.85, 7.65, 23.53], [0.48, 4.35, 23.82], [3.76, 2.49, 24.24], [2.95, 5.34, 26.41], [2.61, 1.21, 24.95], [1.53, 6.1, 25.65], [0.01, 0.24, 25.9], [0.96, 4.53, 28.07], [2.63, 6.72, 27.92], [0.23, 7.6, 28.15], [2.65, 13.07, 6.96], [1.27, 14.18, 7.59], [4.54, 8.17, 7.99], [2.06, 11.69, 7.98], [3.81, 13.6, 8.42], [0.03, 10.8, 9.17], [0.02, 14.93, 9.16], [1.28, 9.54, 9.86], [3.04, 15.52, 10.31], [0.54, 12.0, 10.46], [3.83, 10.07, 10.63], [2.56, 12.9, 11.61], [2.55, 8.92, 11.43], [1.35, 14.14, 12.32], [4.64, 8.18, 12.58], [2.07, 11.68, 12.91], [3.9, 13.64, 13.04], [0.04, 10.93, 13.81], [5.05, 14.9, 13.86], [1.2, 9.66, 14.63], [3.02, 15.65, 14.76], [0.47, 12.18, 15.12], [3.74, 10.22, 15.25], [2.51, 12.93, 16.02], [2.58, 8.95, 16.06], [1.35, 14.19, 16.83], [4.62, 8.2, 16.97], [2.07, 11.68, 17.32], [3.9, 13.64, 17.45], [0.04, 10.93, 18.22], [5.05, 14.9, 18.27], [1.2, 9.66, 19.04], [3.02, 15.65, 19.17], [0.47, 12.18, 19.53], [3.74, 10.22, 19.66], [2.51, 12.93, 20.43], [2.58, 8.95, 20.48], [1.35, 14.19, 21.24], [4.65, 8.18, 21.42], [2.08, 11.73, 21.7], [3.89, 13.67, 21.98], [5.2, 10.94, 23.76], [0.06, 14.83, 22.69], [1.65, 10.01, 23.67], [3.09, -0.06, 23.76], [0.74, 11.6, 25.59], [4.39, 9.49, 24.77], [2.58, 12.33, 25.96], [2.66, 8.37, 25.14], [1.65, 14.02, 25.88], [3.94, 6.83, 25.67], [2.24, 12.3, 27.82], [4.22, 13.8, 26.56], [0.43, 14.92, 27.09], [4.3, 6.59, 46.72], [4.0, 9.24, 46.72], [0.24, 8.01, 45.98], [2.98, 10.65, 45.98], [1.44, 9.56, 46.14], [1.77, 6.91, 46.13], [3.49, 10.59, 44.17], [4.82, 7.95, 44.17], [1.95, 8.65, 42.8], [1.28, 6.0, 42.8], [2.92, 10.11, 42.41], [0.31, 7.46, 42.41], [3.78, 6.64, 41.64], [4.54, 9.29, 41.64], [1.99, 10.28, 40.52], [1.23, 7.63, 40.52], [2.83, 6.81, 39.73], [0.39, 9.46, 39.72], [3.88, 8.22, 39.35], [4.44, 10.87, 39.35], [1.06, 8.99, 38.0], [2.17, 6.34, 38.0], [4.44, 7.12, 36.65], [3.88, 9.77, 36.65], [0.39, 8.53, 36.27], [2.83, 11.18, 36.27], [1.23, 10.36, 35.47], [1.99, 7.71, 35.48], [4.54, 8.69, 34.36], [3.76, 11.34, 34.35], [0.3, 10.51, 33.61], [2.92, 7.86, 33.56], [1.3, 6.67, 33.17], [1.91, 9.32, 33.21], [3.5, 7.51, 31.79], [4.75, 10.02, 31.86], [1.93, 10.86, 30.17], [1.43, 8.3, 29.61], [2.93, 7.11, 30.01], [0.25, 10.01, 30.09], [4.12, 8.75, 29.18], [4.62, 6.27, 29.41], [4.3, 1.29, 46.72], [4.0, 3.94, 46.72], [0.24, 2.71, 45.98], [2.98, 5.35, 45.98], [1.44, 4.26, 46.14], [1.77, 1.61, 46.13], [3.49, 5.29, 44.17], [4.82, 2.65, 44.17], [1.95, 3.35, 42.8], [1.28, 0.7, 42.8], [2.92, 4.81, 42.41], [0.31, 2.16, 42.41], [3.78, 1.34, 41.64], [4.54, 3.99, 41.64], [1.99, 4.98, 40.52], [1.23, 2.33, 40.52], [2.83, 1.51, 39.73], [0.39, 4.16, 39.72], [3.88, 2.92, 39.35], [4.44, 5.57, 39.35], [1.06, 3.69, 38.0], [2.17, 1.04, 38.0], [4.44, 1.82, 36.65], [3.88, 4.47, 36.65], [0.39, 3.23, 36.27], [2.83, 5.88, 36.27], [1.23, 5.06, 35.47], [1.99, 2.41, 35.48], [4.55, 3.39, 34.35], [3.77, 6.04, 34.32], [0.28, 5.21, 33.49], [2.92, 2.57, 33.62], [1.3, 1.36, 33.19], [1.94, 4.01, 33.19], [3.61, 1.99, 31.91], [4.83, 4.76, 31.77], [1.96, 5.64, 30.35], [1.38, 2.93, 30.23], [3.04, 1.85, 30.15], [0.32, 4.4, 29.87], [3.84, 3.47, 29.41], [4.39, 0.83, 29.34], [4.3, 11.89, 46.72], [4.0, 14.54, 46.72], [0.24, 13.31, 45.98], [2.98, 0.05, 45.98], [1.44, 14.86, 46.14], [1.77, 12.21, 46.13], [3.49, 15.89, 44.17], [4.82, 13.25, 44.17], [1.95, 13.95, 42.8], [1.28, 11.3, 42.8], [2.92, 15.41, 42.41], [0.31, 12.76, 42.41], [3.78, 11.95, 41.64], [4.54, 14.59, 41.64], [1.99, 15.59, 40.52], [1.23, 12.93, 40.52], [2.83, 12.11, 39.73], [0.39, 14.76, 39.72], [3.88, 13.52, 39.35], [4.44, 0.27, 39.35], [1.06, 14.29, 38.0], [2.17, 11.64, 38.0], [4.44, 12.42, 36.65], [3.88, 15.07, 36.65], [0.39, 13.83, 36.27], [2.83, 0.58, 36.27], [1.23, 15.66, 35.47], [1.99, 13.01, 35.48], [4.54, 13.98, 34.35], [3.78, 0.72, 34.38], [0.3, 15.82, 33.58], [2.93, 13.16, 33.54], [1.27, 11.98, 33.2], [1.93, 14.62, 33.19], [3.47, 12.68, 31.78], [4.79, 15.32, 31.83], [1.85, 0.35, 30.0], [1.33, 13.57, 30.09], [2.92, 12.55, 29.95], [0.26, 15.17, 30.03], [3.88, 14.09, 29.38], [4.47, 11.44, 29.34]], "largest_force_eV_per_A": 0.224}, "notes_on_the_results": {"warnings": ["Alone, the slab of Nb₂O₅ has states deep in its gap, as a face that isn't fully reconstructed does. Its bare levels, the dipole and the work may therefore be far from a real surface's, and so may the line-up where the crystals hardly bond.", "The joined cell has rearranged, moving an atom of F in GeF₂ by 2.4 Å, and another search could end elsewhere.", "The crystals have begun to react or mix, and the values include that. These atoms have lost at least half of their shortest bonds to their own crystal, and are bonded to the other: 2 F of GeF₂ (from Ge to Nb) and 1 Ge of GeF₂ (from F to O)."]}, "run_times": ["structure search with the learned potential PET-MAD and D3 (234 atoms): 731 s on 16 vCPUs (AMD EPYC).", "r²SCAN+rVV10 potentials and edges of a bulk crystal in our DFT code, 2 runs (12 to 14 atoms): 6 to 8 s each on 16 vCPUs (AMD EPYC, Intel Xeon).", "HSE06 band edges of a bulk crystal in our DFT code, 2 runs (12 to 14 atoms): 11 to 19 s each on 16 vCPUs (AMD EPYC, Intel Xeon).", "r²SCAN+rVV10 relaxation of a slab in our DFT code, 3 runs (108 to 234 atoms): 151 to 2,200 s each on 16 vCPUs (AMD EPYC, Intel Xeon).", "r²SCAN+rVV10 single point of a slab in our DFT code, 3 runs (108 to 234 atoms): 54 to 359 s each on 16 vCPUs (AMD EPYC, Intel Xeon)."]}